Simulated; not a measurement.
{"formula": "MgCd3O4", "space_group": "Cmmm", "property": "infrared spectrum", "method": {"name": "r²SCAN, from the harmonic vibrations at Γ and the Born charges", "program": "dft", "known_error": "In our tests of r²SCAN on 200 measured infrared and Raman lines of 41 crystals, half of the frequencies were within 1.6% and nine in ten within 7%, soft ones worst, but no intensity was compared with a measurement."}, "notes": ["By symmetry, the optical modes are 2Ag + 2B1g + B2g + B3g, seen in Raman spectra alone; 4B1u + 5B2u + 5B3u, seen in infrared spectra alone; and Au, seen in neither.", "Only a few kinds of bond are examined in naming a mode's motion, so it may also stretch others.", "The lines are at their harmonic, transverse frequencies. Stability away from Γ wasn't calculated. Intensities are areas, averaged over directions and for a mole of the formula as it's written. A relative one has the largest as 100, and is null where symmetry forbids the line. Brackets give the direction of the field that is absorbed. Only the main shares of the kinetic energy are given.", "The remaining notes are on the crystal's structure and ground state.", "The gap of an oxide of Zn, Cd, In or tetravalent Sn in r²SCAN is often half the real one."], "caution": "Some of these results are doubtful; see the notes after them.", "values": {"infrared_active_lines": 14, "strongest_line_cm-1": 245, "its_intensity_km_per_mol": 1219, "total_intensity_km_per_mol": 5088, "highest_polar_longitudinal_frequency_cm-1": 533, "lines": [{"frequency_cm-1": 98, "symmetry": "B1u (∥ c)", "relative_intensity": 0, "raman_active": false, "kinetic_energy": "Cd 96%"}, {"frequency_cm-1": 108, "symmetry": "B3u (∥ a)", "relative_intensity": 0, "raman_active": false, "kinetic_energy": "Cd 96%"}, {"frequency_cm-1": 115, "symmetry": "B2u (∥ b)", "relative_intensity": 4, "raman_active": false, "kinetic_energy": "Cd 88%"}, {"frequency_cm-1": 124, "symmetry": "Au", "relative_intensity": null, "raman_active": false, "kinetic_energy": "Cd 100%"}, {"frequency_cm-1": 135, "symmetry": "B3u (∥ a)", "relative_intensity": 1, "raman_active": false, "kinetic_energy": "Cd 82%"}, {"frequency_cm-1": 174, "symmetry": "B1u (∥ c)", "relative_intensity": 2, "raman_active": false, "kinetic_energy": "Mg 68%, O 18%"}, {"frequency_cm-1": 178, "symmetry": "B2g", "relative_intensity": null, "raman_active": true, "kinetic_energy": "O 100%"}, {"frequency_cm-1": 187, "symmetry": "B2u (∥ b)", "relative_intensity": 2, "raman_active": false, "kinetic_energy": "Cd 89%"}, {"frequency_cm-1": 191, "symmetry": "Ag", "relative_intensity": null, "raman_active": true, "kinetic_energy": "O 100%"}, {"frequency_cm-1": 229, "symmetry": "B1u (∥ c)", "relative_intensity": 99, "raman_active": false, "kinetic_energy": "O 71%, Mg 25%", "motion": "stretches Mg–O and Cd–O"}, {"frequency_cm-1": 240, "symmetry": "B3u (∥ a)", "relative_intensity": 97, "raman_active": false, "kinetic_energy": "O 82%", "motion": "stretches Cd–O and Mg–O"}, {"frequency_cm-1": 245, "symmetry": "B2u (∥ b)", "relative_intensity": 100, "raman_active": false, "kinetic_energy": "O 77%, Cd 21%", "motion": "stretches Cd–O"}, {"frequency_cm-1": 299, "symmetry": "B1g", "relative_intensity": null, "raman_active": true, "kinetic_energy": "O 100%", "motion": "stretches Cd–O"}, {"frequency_cm-1": 300, "symmetry": "B3g", "relative_intensity": null, "raman_active": true, "kinetic_energy": "O 100%", "motion": "stretches Cd–O"}, {"frequency_cm-1": 300, "symmetry": "B2u (∥ b)", "relative_intensity": 11, "raman_active": false, "kinetic_energy": "Mg 78%, Cd 20%", "motion": "stretches Mg–O"}, {"frequency_cm-1": 311, "symmetry": "B3u (∥ a)", "relative_intensity": 1, "raman_active": false, "kinetic_energy": "Mg 73%, Cd 23%", "motion": "stretches Mg–O"}, {"frequency_cm-1": 375, "symmetry": "B1u (∥ c)", "relative_intensity": 37, "raman_active": false, "kinetic_energy": "O 93%", "motion": "stretches Cd–O"}, {"frequency_cm-1": 379, "symmetry": "B3u (∥ a)", "relative_intensity": 42, "raman_active": false, "kinetic_energy": "O 89%", "motion": "stretches Cd–O"}, {"frequency_cm-1": 440, "symmetry": "Ag", "relative_intensity": null, "raman_active": true, "kinetic_energy": "O 100%"}, {"frequency_cm-1": 446, "symmetry": "B2u (∥ b)", "relative_intensity": 23, "raman_active": false, "kinetic_energy": "O 96%", "motion": "stretches Cd–O"}, {"frequency_cm-1": 514, "symmetry": "B1g", "relative_intensity": null, "raman_active": true, "kinetic_energy": "O 100%", "motion": "stretches Cd–O"}]}, "structure": {"cell": {"a": 6.524, "b": 9.219, "c": 3.245}, "sites": [["Mg", "2a", 0, 0, 0], ["Cd", "2b", 0.5, 0, 0], ["Cd", "4f", 0.25, 0.25, 0.5], ["O", "4h", 0.2318, 0, 0.5], ["O", "4i", 0, 0.237, 0]], "relaxed_in": "r²SCAN", "starting_structure": "a guess, made by putting other elements into another crystal's structure, and relaxing or resizing it with learned potentials"}, "ground_state": {"method": "r²SCAN", "program": "dft", "energy_above_hull_meV_per_atom": 61, "magnetic_order": "none"}, "notes_on_the_results": {"notes": ["The second strongest line, at 229 cm⁻¹, is 99% as strong as the strongest, so a small error could make them change places.", "The Born charges, as means over directions and each element's atoms, are 2.28 for Mg, 2.36 for Cd and −2.34 for O.", "The remaining notes are on the crystal's structure and ground state.", "Learned potentials relaxed some other structures of this formula and put them higher, and DFT didn't calculate them, so one may still be lower."]}, "run_times": {"this_property": ["r²SCAN DFPT Γ-point phonons, permittivity and Born charges with their ground state (8 atoms, 384 k-points, further k-points of its own for the field's response): 45 s on 16 vCPUs (AMD EPYC)."]}}